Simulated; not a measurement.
{"film": "amorphous Ga–Zn oxide (Ga:Zn = 1:5)", "defect": "an oxygen vacancy", "series": "Oxygen vacancies in amorphous Ga–Zn oxide (Ga:Zn = 1:5), from site to site", "method": "Plane-wave PAW DFT in our DFT code, at the one k-point (¼, ¼, ¼) and at the film's own fixed lattice. r²SCAN found the structures, with the middle of a smooth cutoff at 330 eV in the searches and then at 540 eV. HSE06, DD-PBE0 and HISS are single points at those structures, at 510 eV. DD-PBE0 has 1/ε∞ = 0.288 of exact exchange, by the film's calculated ε∞, and HISS is a double range-separated hybrid. An even number of electrons was relaxed without spin, and then tested for a lower magnetic state in r²SCAN, but in the hybrids only at saddles with a narrow gap. \"HSE06, relaxed\" is no single point, but has each structure converged again in HSE06. At each charge DFT relaxed starting structures about the site, and for a full shell that stayed there a learned potential proposed more. The lowest form at the site was taken, which needn't be the lowest in the cell. Where hops were searched, it then settled, step by step, into any lower minimum that it reaches with its electrons kept, either over less than 0.2 eV or, if that minimum is no hop away, by a way no higher than its lowest hop. Values are for the settled form unless they say otherwise. A vacancy lies at that O site of the perfect film which is left over when all O are matched to those by the least movement, so it can move while trapped electrons stay on some of the same metals. An ionised one often settles at another site, and its main level then includes that move. Annealing, which wasn't done, would let an ionised one find lower sites and the glass close up further about it, and so raise its levels. A hop moves an O or H by over 1.5 Å to another site, or changes what an H is bonded to. It keeps any trapped electrons at every minimum and saddle on its way, and in r²SCAN has a barrier back of at least 0.15 eV. Its barrier is r²SCAN's highest saddle over the start, with no zero-point energy or correction for images. Where it has several, those within 0.1 eV of that one were tested too, and some lower ones, as where its prefactor is large. Its rate adds the waiting time over any of them that lengthens the wait by a quarter or more in some method. An untested one may still be the slowest. A rate is along that one way, and counts no time in any minimum but the start. A hop's end may fall further. A single hop may be undone, so these aren't the activation energies of diffusion. Climbing-image nudged elastic bands (NEBs) ran towards the likeliest neighbouring minima. A saddle was sought at each hump, and any that converged was relaxed down both sides, until saddles, or NEBs with no hump, joined the two ends, or a few rounds had run. The lowest hops found are given, with each sort of end in turn. Rates are from harmonic transition-state theory with quantum modes and no thermal expansion, times Skodje and Truhlar's tunnelling factor for a parabolic barrier. A prefactor is one saddle's rate divided by exp(−barrier/kT), so it includes the zero-point energy, which the barrier leaves out. Every method's rate has r²SCAN's prefactor, in which any other mode within 15 cm⁻¹ of zero counts as 15. The modes are the whole cell's, at the lower cutoff. Structures and charges are r²SCAN's. In, Ga and Zn count as bonded to O within 2.65, 2.35 and 2.5 Å, and to H within 2.45, 2.2 and 2.25. A bond to O is broken or made if it passes that by 0.15 Å on both sides. Coordinates are in Å from the O, the vacant site, the H or the middle of two H.", "film's_making": "The film is modelled by 7 cubic, periodic and stoichiometric cells of 150 atoms, with no surface and no hydrogen of their own. A learned potential cooled each from a melt, at 30 K/ps from 1,900 to 700 K, at no pressure. Most compositions were cooled more slowly, but those like this one then tend to crystallise. 1 more of this film's cells was dropped for beginning to crystallise. r²SCAN relaxed the cells to zero pressure, though a cube keeps a shear stress of about 1 GPa, and aged them: it put a vacancy (neutral, and +2) or a proton at each O, or a hydride beside each metal atom, relaxed, undid that and relaxed again, and kept any form that was over 0.04 eV lower with no O–O or metal–metal bond. A wider search can still find lower ones. A sputtered or ALD film isn't made so, and its structure may differ.", "known_errors": "At 34 sites r²SCAN's search was repeated with twice the effort and another seed. Of their 50 lowest barriers, 37 stayed within 0.05 eV. The rest moved by a median of 24%, and three several-fold, mostly as the defect began in another form. At the full cutoff and with opposite finite differences, 12 hops' r²SCAN prefactors moved by 0.08 of a decade (root mean square; 20%), but the harmonic approximation itself wasn't tested. Converged again in cells eight times as large, in r²SCAN at the lower cutoff, 61 barriers moved by 0.10 eV (root mean square; 12% of their mean), and most where the defect rearranges the film widely. Nine more had saddles whose filled level lay over r²SCAN's conduction edge or within 0.3 eV of it, and at least four of those ionised. Even with their electrons kept at the defect, the nine fell by 25% on average (17% in HSE06 at those structures), and two by over 75%. At the same structures, 31 r²SCAN barriers differed in VASP by 0.05 eV (root mean square; 6%). Against the RPA at the same structures, 36 barriers of defects with H were on average 12% lower in r²SCAN, and 7 to 8% in HSE06 and DD-PBE0, while HISS's scattered by 12%. For 24 of bare vacancies, the root mean square difference was 5% in HSE06 and DD-PBE0, 10% in r²SCAN and 14% in HISS. ", "lab_check": "We found no measured barrier or rate that is known to be this defect's, so these values are unchecked. Models of films' anneals and transistors' drift that were built on like calculations have missed their tests against measurements.", "cell": {"atoms": "Ga12 Zn60 O78", "side_Å": 12.24, "film's_density_g/cm³": 5.27}, "site": "cell 6, site 100 (GaZn3), an O that was chosen at random, apart from its cell's others", "charges": [{"charge": "+2", "start": {"vacant_O_site_in_the_perfect_film,_which_isn't_the_chosen_one": {"its_metals_(and_how_many_O_each_has)": "Ga at 1.85 Å (4 O), Zn at 1.90 Å (4 O), Zn at 1.93 Å (5 O)", "Bader_charge_e": -1.32, "electron's_potential_energy_over_the_mean_at_O_eV": 0.43}}, "search": "20 relaxations at neighbouring places, 44 NEBs and 56 saddles", "hops": [{"hop": "the vacancy moves", "saddles_on_the_way": 4, "at_the_highest": "a rearrangement on the way", "film's_change": {"furthest_move": "O by 2.82 Å", "move_over_0.5_Å": "7 O, 6 Zn and 1 Ga", "bonds_broken": "2 Ga–O and 8 Zn–O", "bonds_made": "1 Ga–O and 11 Zn–O"}, "saddle": {"its_unstable_mode_moves_most": "O", "moving_O's_metals": "Zn at 1.88 Å (3 O), Zn at 1.96 Å (4 O), Zn at 2.04 Å (4 O)", "atoms_within_3.5_Å_of_the_moving_O_xyz": "O 0.00 0.00 0.00; Zn -0.69 -0.46 -1.69; Zn 1.45 0.80 1.04; Zn -0.34 -1.90 0.66; O 0.02 -2.28 -1.36; Zn -1.55 1.58 1.65; Zn 1.82 -1.64 -1.30; O 0.19 1.63 2.32; O -2.14 -1.54 1.15; O 2.77 -0.53 1.81; O 2.74 1.94 0.02; O 2.49 -0.25 -2.40; Ga -3.40 -0.68 0.04", "imaginary_wavenumber_cm⁻¹": 100}, "end": {"metals_about_the_emptied_site": "Zn4"}, "end_over_the_start_eV": {"r²SCAN": -0.37, "HSE06": -0.37, "DD-PBE0": -0.36, "HISS": -0.34, "HSE06, relaxed": -0.37}, "barrier_eV": {"r²SCAN": 0.64, "HSE06": 0.71, "DD-PBE0": 0.76, "HISS": 0.83, "HSE06, relaxed": 0.71}, "barrier's_range_across_methods": {"eV": 0.19, "percent_of_their_mean": 26}, "zero-point_change_eV": -0.04, "other_saddles_that_slow_it": [{"over_r²SCAN's_highest_eV": {"r²SCAN": -0.01, "HSE06": -0.01, "DD-PBE0": -0.01, "HISS": 0.04}, "imaginary_wavenumber_cm⁻¹": 103, "zero-point_change_eV": -0.06, "prefactor_THz": {"100 °C": 520.0, "250 °C": 450.0, "400 °C": 420.0}}, {"over_r²SCAN's_highest_eV": {"r²SCAN": -0.12, "HSE06": -0.1, "DD-PBE0": -0.13, "HISS": -0.14}, "imaginary_wavenumber_cm⁻¹": 59, "zero-point_change_eV": -0.04, "prefactor_THz": {"100 °C": 13.0, "250 °C": 12.0, "400 °C": 11.0}}], "rates": {"100 °C": {"prefactor_THz": 250.0, "log10_of_the_rate_per_second": {"r²SCAN": 5.5, "HSE06": 4.5, "DD-PBE0": 3.9, "HISS": 2.7, "HSE06, relaxed": 4.5}, "range_in_decades": 2.8}, "250 °C": {"prefactor_THz": 230.0, "log10_of_the_rate_per_second": {"r²SCAN": 7.8, "HSE06": 7.0, "DD-PBE0": 6.6, "HISS": 5.9, "HSE06, relaxed": 7.0}, "range_in_decades": 1.9}, "400 °C": {"prefactor_THz": 220.0, "log10_of_the_rate_per_second": {"r²SCAN": 9.0, "HSE06": 8.4, "DD-PBE0": 8.1, "HISS": 7.5, "HSE06, relaxed": 8.3}, "range_in_decades": 1.4}}, "notes": ["Its rates count the other saddles given too, while the barrier and the prefactor beside them are those of r²SCAN's highest alone. A height over it is from single points at both saddles, as the search left them, with spin tested only at a narrow gap. Relaxed HSE06 takes HSE06's."]}, {"hop": "the vacancy moves", "saddles_on_the_way": 1, "film's_change": {"furthest_move": "O by 2.12 Å", "move_over_0.5_Å": "4 O and 2 Zn", "bonds_broken": "5 Zn–O", "bonds_made": "6 Zn–O"}, "saddle": {"its_unstable_mode_moves_most": "O", "moving_O's_metals": "Ga at 1.80 Å (4 O), Zn at 1.93 Å (4 O), Zn at 2.29 Å (5 O)", "atoms_within_3.5_Å_of_the_moving_O_xyz": "O 0.00 0.00 0.00; Ga 0.54 -1.70 0.27; Zn 0.66 1.59 -0.88; Zn -2.01 -0.52 0.97; O -0.84 -2.10 1.47; Zn 1.97 0.58 1.80; O 1.45 2.24 0.95; Zn -2.06 -0.66 -1.98; O 0.93 -2.54 -1.34; O -0.98 2.41 -1.59; O -2.86 1.22 0.75; O 0.64 0.55 3.22; O 1.75 -2.56 1.40; O 2.07 1.54 -2.24; O -3.03 -1.48 -0.54; Zn 0.17 2.53 2.32; Zn -0.49 -1.17 3.25", "imaginary_wavenumber_cm⁻¹": 121}, "end": {"metals_about_the_emptied_site": "GaZn3"}, "end_over_the_start_eV": {"r²SCAN": -0.32, "HSE06": -0.29, "DD-PBE0": -0.27, "HISS": -0.23, "HSE06, relaxed": -0.29}, "barrier_eV": {"r²SCAN": 0.68, "HSE06": 0.77, "DD-PBE0": 0.8, "HISS": 0.88, "HSE06, relaxed": 0.77}, "barrier's_range_across_methods": {"eV": 0.2, "percent_of_their_mean": 25}, "zero-point_change_eV": -0.05, "rates": {"100 °C": {"prefactor_THz": 140.0, "log10_of_the_rate_per_second": {"r²SCAN": 4.9, "HSE06": 3.8, "DD-PBE0": 3.3, "HISS": 2.3, "HSE06, relaxed": 3.7}, "range_in_decades": 2.6}, "250 °C": {"prefactor_THz": 120.0, "log10_of_the_rate_per_second": {"r²SCAN": 7.5, "HSE06": 6.7, "DD-PBE0": 6.4, "HISS": 5.6, "HSE06, relaxed": 6.7}, "range_in_decades": 1.9}, "400 °C": {"prefactor_THz": 120.0, "log10_of_the_rate_per_second": {"r²SCAN": 9.0, "HSE06": 8.3, "DD-PBE0": 8.1, "HISS": 7.5, "HSE06, relaxed": 8.3}, "range_in_decades": 1.5}}}, {"hop": "the vacancy moves", "saddles_on_the_way": 1, "film's_change": {"furthest_move": "O by 2.51 Å", "move_over_0.5_Å": "1 O and 4 Zn", "bonds_broken": "1 Ga–O and 3 Zn–O", "bonds_made": "3 Zn–O"}, "saddle": {"its_unstable_mode_moves_most": "O", "moving_O's_metals": "Zn at 1.90 Å (4 O), Zn at 1.94 Å (4 O), Zn at 2.26 Å (4 O), Zn at 2.47 Å (5 O)", "atoms_within_3.5_Å_of_the_moving_O_xyz": "O 0.00 0.00 0.00; Zn 0.27 -1.81 -0.52; Zn -1.19 0.44 1.47; Zn -1.24 -0.11 -1.88; Zn 2.01 1.28 0.69; Ga -0.90 2.62 -0.44; O 0.10 -1.28 -2.64; O -1.30 1.76 -1.98; O 0.84 2.85 0.03; O -1.88 2.20 1.06; O -1.64 -1.28 2.28; O 1.80 -2.65 0.32; Zn 1.88 -0.67 -2.66; O 3.22 -0.29 1.15", "imaginary_wavenumber_cm⁻¹": 105}, "end": {"metals_about_the_emptied_site": "GaZn3"}, "end_over_the_start_eV": {"r²SCAN": 0.42, "HSE06": 0.47, "DD-PBE0": 0.49, "HISS": 0.48, "HSE06, relaxed": 0.48}, "barrier_eV": {"r²SCAN": 0.7, "HSE06": 0.76, "DD-PBE0": 0.79, "HISS": 0.85, "HSE06, relaxed": 0.77}, "barrier's_range_across_methods": {"eV": 0.15, "percent_of_their_mean": 20}, "zero-point_change_eV": -0.04, "rates": {"100 °C": {"prefactor_THz": 94.0, "log10_of_the_rate_per_second": {"r²SCAN": 4.5, "HSE06": 3.7, "DD-PBE0": 3.3, "HISS": 2.4, "HSE06, relaxed": 3.6}, "range_in_decades": 2.1}, "250 °C": {"prefactor_THz": 92.0, "log10_of_the_rate_per_second": {"r²SCAN": 7.2, "HSE06": 6.6, "DD-PBE0": 6.3, "HISS": 5.7, "HSE06, relaxed": 6.6}, "range_in_decades": 1.5}, "400 °C": {"prefactor_THz": 92.0, "log10_of_the_rate_per_second": {"r²SCAN": 8.7, "HSE06": 8.3, "DD-PBE0": 8.0, "HISS": 7.6, "HSE06, relaxed": 8.2}, "range_in_decades": 1.2}}}]}, {"charge": "0", "start": {"vacant_O_site_in_the_perfect_film": {"its_metals_(and_how_many_O_each_has)": "Ga at 1.82 Å (4 O), Zn at 1.94 Å (4 O), Zn at 2.07 Å (5 O), Zn at 2.11 Å (4 O)", "Bader_charge_e": -1.3, "electron's_potential_energy_over_the_mean_at_O_eV": -0.0}, "trapped_electrons": {"of_the_highest_filled_level": "Ga with 3 O has 17% (and gains 0.66 e), Zn with 3 O has 16% (and gains 0.46 e), Zn with 4 O has 6% (and gains 0.13 e)", "closest_of_those_metals": "Ga–Zn at 2.40 Å, against 3.08 in the perfect film"}}, "search": "13 relaxations at neighbouring places, 17 NEBs and 19 saddles", "ionising": "It can give electrons to the conduction band. In r²SCAN the lowest such way found has its top 1.05 eV over the start. That is only an upper bound, and has no rate, since the band lies well over its true edge at this k-point. That way is lower than any hop that was found at this charge, so in r²SCAN it would probably ionise first.", "hops": [{"hop": "the vacancy moves", "saddles_on_the_way": 1, "film's_change": {"furthest_move": "O by 3.73 Å", "move_over_0.5_Å": "4 O and 2 Zn", "bonds_broken": "1 Ga–O and 4 Zn–O", "bonds_made": "1 Ga–O and 4 Zn–O"}, "saddle": {"its_unstable_mode_moves_most": "O", "moving_O's_metals": "Ga at 1.96 Å (4 O), Zn at 2.01 Å (4 O), Ga at 2.29 Å (4 O), Zn at 2.31 Å (5 O)", "atoms_within_3.5_Å_of_the_moving_O_xyz": "O 0.00 0.00 0.00; Ga -1.30 -1.14 0.93; Zn 1.26 -1.51 -0.44; Ga 0.14 0.50 -2.22; Zn -1.32 1.84 0.44; O -2.58 0.16 0.84; O 0.52 -1.33 -2.41; O -1.16 -2.62 -0.17; Zn -1.21 -2.02 -2.00; Zn 0.27 0.65 3.05; O 2.51 -1.47 1.20; O -0.35 2.25 2.17", "imaginary_wavenumber_cm⁻¹": 218}, "end": {"trapped_electrons": {"of_the_highest_filled_level": "Ga with 3 O has 22% (and gains 0.76 e), Zn with 3 O has 16% (and gains 0.38 e)", "closest_of_those_metals": "Ga–Zn at 2.47 Å, against 2.97 in the perfect film"}, "metals_about_the_emptied_site": "GaZn2"}, "end_over_the_start_eV": {"r²SCAN": 0.2, "HSE06": 0.24, "DD-PBE0": 0.22, "HISS": 0.19, "HSE06, relaxed": 0.24}, "barrier_eV": {"r²SCAN": 2.59, "HSE06": 2.95, "DD-PBE0": 3.16, "HISS": 3.59, "HSE06, relaxed": 2.94}, "barrier's_range_across_methods": {"eV": 1.0, "percent_of_their_mean": 33}, "zero-point_change_eV": -0.09, "rates": {"100 °C": {"prefactor_THz": 1100.0, "log10_of_the_rate_per_second": {"DD-PBE0": -27.6}}, "250 °C": {"prefactor_THz": 830.0, "log10_of_the_rate_per_second": {"DD-PBE0": -15.5}}, "400 °C": {"prefactor_THz": 720.0, "log10_of_the_rate_per_second": {"DD-PBE0": -8.8}}}, "notes": ["At the saddle, in r²SCAN, HSE06, HISS and relaxed HSE06, the highest filled level lies over the conduction edge or within 0.3 eV of it, so in a larger cell the band may take its electrons."]}]}], "note_on_the_runs": "A run of rough relaxations has up to four, with the time of all and the steps of the longest.", "run_times": ["rough r²SCAN relaxations of a search, in our DFT code, 10 runs (149 atoms): 129 to 1,709 s each on 4 vCPUs (AMD EPYC, Intel Xeon).", "rough r²SCAN bands, with their saddles and descents, in our DFT code, 27 runs (149 atoms): 297 to 2,819 s each on 8 vCPUs (AMD EPYC, Intel Xeon).", "rough r²SCAN bands, with their saddles and descents, in our DFT code, 34 runs (149 atoms): 167 to 3,945 s each on 4 vCPUs (AMD EPYC, Intel Xeon).", "r²SCAN saddle search and single point, in our DFT code, 5 runs (149 atoms): 155 to 266 s each on 8 vCPUs (AMD EPYC, Intel Xeon).", "single points in HSE06, DD-PBE0, HISS, with the search for lower states, in our DFT code (149 atoms): 39 s on one H100.", "HSE06 saddle search and single point, in our DFT code, 4 runs (149 atoms): 343 to 816 s each on 16 vCPUs (AMD EPYC, Intel Xeon).", "r²SCAN relaxation and single point, in our DFT code, 4 runs (149 atoms): 176 to 189 s each on 8 vCPUs (AMD EPYC).", "single points in HSE06, DD-PBE0, HISS, with the search for lower states, in our DFT code, 7 runs (149 atoms): 482 to 3,439 s each on 16 vCPUs (AMD EPYC, Intel Xeon).", "HSE06 relaxation and single point, in our DFT code, 4 runs (149 atoms): 249 to 937 s each on 16 vCPUs (AMD EPYC, Intel Xeon).", "the whole cell's rough r²SCAN force constants, by finite differences, in our DFT code, 9 runs (149 atoms): 137 to 183 s each on one H100.", "single points in r²SCAN, HSE06, DD-PBE0, HISS, with the search for lower states, in our DFT code, 4 runs (149 atoms): 36 to 47 s each on one H100."]}